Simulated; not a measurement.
{"material": "Cmcm AgCuS(010) on Fd-3m Si(110)", "family": "junctions of semiconductors and insulators", "design": {"substrate": "Si", "film": "AgCuS", "fit": 1}, "method": "One abrupt interface between two stoichiometric slabs in vacuum, at 0 K, with the film strained to the substrate. Indices are on the axes of each space group's standard setting. Each crystal was relaxed beforehand in r²SCAN+rVV10 in VASP. The learned potential PET-MAD ranked its faces and endings, and with D3 chose the arrangement, and but for magnetic metals and some other magnets set the film's thinning and inner displacements and each slab's far face, which DFT holds as they are. r²SCAN+rVV10 in our DFT code (PAW, 480 eV, dipole correction) relaxed up to 6 Å on each side of the interface, and the same atoms of each slab alone, for up to three pairs of endings. The values are those of the pair with the highest work of separation less the cost of its two cuts, which is the potential's less what the bare slabs gain in DFT. Band edges are those of the unstrained bulk crystals in HSE06, plus any spin–orbit shift from r²SCAN in VASP, lined up by the atoms' potentials in each slab's middle, and followed to the interface along any field there.", "check_against_measurements": {"summary": "The valence offsets were compared with published measurements on 103 pairs, whatever face was measured, and the conduction offsets on 40, many of them derived from measured gaps. They were 0.91 and 0.93 eV off (root mean square). Half of the valence offsets were within 0.38 eV, but 19 missed by over 1 eV, and the worst by 3.9 eV. Sorted afterwards, those with a face that is said to be made neutral by a partly filled plane, or with a warning of a field, did no better than predicting no change, and those with a gap of over 6 eV were about 1.2 eV off. The work and the dipole are unchecked. About a fifth of the library was added after this comparison: most of its magnets, ordered alloys and semimetals, every crystal of over 24 atoms, and those with Pr, Nd or a noble gas.", "properties": {"valence offset": {"bar": "missed, with a mean error in a change of 0.92 eV, against a bar of 0.35 and 1.76 for predicting no change", "least_change_taken_as_resolved": "0.95 eV"}, "conduction offset": {"bar": "missed, with a mean error in a change of 0.70 eV, against a bar of 0.35 and 1.42 for predicting no change", "least_change_taken_as_resolved": "0.95 eV"}}}, "known_limit": "Our DFT code often warns that a k-mesh, which is shifted off Γ, lacks the crystal's symmetry. For 107 bulk crystals with that warning, the HSE06 gaps were within 0.1 eV of VASP's. Its effect on the slabs is untested.", "warnings": ["Nothing tests how far the two crystals would react in time, or whether this interface could be grown. Other faces, endings or oxygen contents can give very different values."], "caution": "Some of these results are doubtful; see the notes after them.", "substrate": {"formula": "Si", "space_group": "Fd-3m", "lattice_lengths_A": [5.431, 5.431, 5.431], "face": "(110)", "cells_in_the_ending": 1, "outer_planes_before_relaxing": "Si₂, Si₂ at 1.9 Å", "hse06_gap_eV": 1.12, "r2scan_rvv10_gap_without_spin_orbit_coupling_eV": 0.72, "spin_orbit_coupling_included": false, "bare_ionisation_energy_eV": 5.51, "bare_electron_affinity_eV": 4.39}, "film": {"formula": "AgCuS", "space_group": "Cmcm", "lattice_lengths_A": [3.934, 6.718, 8.112], "face": "(010)", "cells_in_the_ending": 1, "outer_planes_before_relaxing": "S, Ag₂Cu at 1.3 Å, Cu at 1.6 Å, S at 2.7 Å", "on_the_relaxed_bare_face": "each element's outermost atom lies at a depth of 0.0 Å for S, 1.1 Å for Cu and 1.1 Å for Ag", "note": "The lattice lengths are the unstrained crystal's, and the bare levels the strained film's.", "hse06_gap_eV": 1.13, "r2scan_rvv10_gap_without_spin_orbit_coupling_eV": 0.47, "spin_orbit_coupling_included": true, "bare_ionisation_energy_eV": 6.06, "bare_electron_affinity_eV": 4.93}, "fit": "2 cells of AgCuS(010) on 3 of Si(110), with [100] along [1-10], in 62.6 Å² and 162 atoms; the film is strained by +0.4% and −2.4% in the plane and +1.6% along its normal", "values": {"valence_offset_eV": -0.29, "conduction_offset_eV": -0.27, "work_of_separation_J_per_m2": 1.91, "shortest_distance_across_A": 2.14, "interface_dipole_eV": 0.26, "alignment": "staggered (type II), with the lower conduction edge in AgCuS and the higher valence edge in Si"}, "standard_errors": {}, "definitions": {"valence_offset_eV": "The film's valence edge less the substrate's.", "conduction_offset_eV": "The film's conduction edge less the substrate's.", "work_of_separation_J_per_m2": "The energy to part the interface into two relaxed slabs, with the film still strained.", "shortest_distance_across_A": "The shortest distance between an atom of the substrate and one of the film.", "interface_dipole_eV": "How far joining raises the film's levels against the substrate's, from where a common vacuum level puts them."}, "search": ["the learned potential PET-MAD, with D3's dispersion, relaxed 32 placings, and has a work of separation of 2.00 J/m² for this one", "Si ends, before relaxing and in one cell of its face, in Si₂, Si₂ at 1.9 Å", "AgCuS ends, before relaxing and in one cell of its face, in S, Ag₂Cu at 1.3 Å, Cu at 1.6 Å, S at 2.7 Å", "the far face of Si, away from the interface, is capped with hydrogen, which the count of atoms includes"], "other_endings": [], "bonding": "shortest distance across 2.14 Å (S–Si, the film's atom first); contacts within 1.17 times their covalent radii and 0.7 Å of both atoms' shortest: S–Si 3.2 per nm² at 2.14–2.18 Å, Cu–Si 6.4 per nm² at 2.32–2.70 Å, Ag–Si 9.6 per nm² at 2.45–2.90 Å", "structure": {"cell_A": [[3.84, 0.0, 0.0], [0.0, 16.293, 0.0], [0.0, 0.0, 60.48]], "symbols": "Si Si Si Si Si Si Si Si Si Si Si Si Si Si Si Si Si Si Si Si Si Si Si Si H H Si Si Si Si Si Si Si Si Si Si Si Si Si Si Si Si Si Si Si Si Si Si Si Si H H Si Si Si Si Si Si Si Si Si Si Si Si Si Si Si Si Si Si Si Si Si Si Si Si H H S Cu Ag Ag Cu S S Cu Ag Ag Cu S S Cu Ag Ag Cu S S Cu Ag Ag Cu S S Cu Ag Ag Cu S S Cu Ag Ag Cu S S Cu Ag Ag Cu S S Cu Ag Ag Cu S S Cu Ag Ag Cu S S Cu Ag Ag Cu S S Cu Ag Ag Cu S S Cu Ag Ag Cu S S Cu Ag Ag Cu S S Cu Ag Ag Cu S", "substrate_atoms": 78, "positions_from_the_learned_potential_A": [[0.01, 1.35, 8.16], [1.93, 0.02, 8.16], [1.93, 4.08, 10.05], [0.01, 2.72, 10.06], [0.0, 1.36, 11.97], [1.92, 0.0, 11.97], [1.92, 4.07, 13.88], [0.0, 2.72, 13.88], [0.0, 1.36, 15.8], [1.92, 0.0, 15.8], [1.92, 4.07, 17.72], [0.0, 2.72, 17.72], [0.0, 1.36, 19.64], [1.92, 0.0, 19.64], [1.92, 4.07, 21.56], [0.0, 2.72, 21.56], [0.0, 1.36, 23.48], [1.92, 0.0, 23.48], [1.92, 4.06, 25.39], [0.0, 2.7, 25.42], [0.01, 1.38, 27.38], [1.93, 0.03, 27.31], [1.88, 3.88, 29.22], [3.81, 2.51, 29.47], [0.01, 2.22, 6.94], [1.93, 15.44, 6.94], [0.01, 6.79, 8.16], [1.93, 5.45, 8.16], [1.93, 9.51, 10.05], [0.01, 8.15, 10.06], [0.0, 6.79, 11.97], [1.92, 5.44, 11.97], [1.92, 9.5, 13.88], [0.0, 8.15, 13.88], [0.0, 6.79, 15.8], [1.92, 5.43, 15.8], [1.92, 9.5, 17.72], [0.0, 8.15, 17.72], [0.0, 6.79, 19.64], [1.92, 5.43, 19.64], [1.92, 9.5, 21.56], [0.0, 8.15, 21.56], [0.0, 6.79, 23.48], [1.92, 5.43, 23.48], [1.91, 9.48, 25.39], [3.83, 8.1, 25.44], [3.83, 6.7, 27.37], [1.91, 5.33, 27.34], [1.91, 9.5, 29.06], [3.83, 8.16, 29.22], [0.01, 7.65, 6.94], [1.93, 4.58, 6.94], [0.01, 12.22, 8.16], [1.93, 10.88, 8.16], [1.93, 14.94, 10.05], [0.01, 13.59, 10.06], [0.0, 12.22, 11.97], [1.92, 10.87, 11.97], [1.92, 14.94, 13.88], [0.0, 13.58, 13.88], [0.0, 12.22, 15.8], [1.92, 10.86, 15.8], [1.92, 14.94, 17.72], [0.0, 13.58, 17.72], [0.0, 12.22, 19.64], [1.92, 10.86, 19.64], [1.92, 14.94, 21.56], [0.0, 13.58, 21.56], [0.0, 12.22, 23.48], [1.92, 10.86, 23.48], [1.92, 14.96, 25.4], [3.84, 13.61, 25.38], [3.83, 12.25, 27.28], [1.91, 10.92, 27.24], [1.94, 15.02, 29.24], [0.04, 13.67, 29.17], [0.01, 13.09, 6.94], [1.93, 10.01, 6.94], [1.36, 2.6, 53.54], [3.28, 2.6, 52.42], [1.36, 4.59, 52.13], [1.36, 8.76, 52.14], [3.28, 6.66, 51.69], [1.36, 6.68, 50.84], [3.27, 2.61, 50.09], [1.35, 2.6, 48.95], [3.27, 4.61, 48.67], [3.27, 8.74, 48.69], [1.35, 6.68, 48.54], [3.27, 6.68, 47.37], [1.35, 2.61, 46.69], [3.27, 2.61, 45.54], [1.35, 4.64, 45.32], [1.35, 8.72, 45.33], [3.27, 6.68, 45.12], [1.35, 6.68, 43.96], [3.27, 2.61, 43.28], [1.35, 2.61, 42.13], [3.27, 4.64, 41.91], [3.27, 8.72, 41.92], [1.35, 6.68, 41.7], [3.27, 6.68, 40.55], [1.35, 2.61, 39.87], [3.27, 2.61, 38.71], [1.35, 4.64, 38.49], [1.35, 8.72, 38.51], [3.27, 6.68, 38.29], [1.35, 6.68, 37.14], [3.27, 2.61, 36.46], [1.33, 2.51, 35.26], [3.15, 4.69, 35.24], [3.24, 8.32, 35.94], [1.37, 6.68, 34.81], [3.33, 6.6, 33.59], [1.49, 2.0, 33.05], [3.39, 2.06, 31.8], [1.03, 4.42, 33.07], [1.86, 8.32, 31.32], [3.81, 6.53, 30.89], [1.9, 5.29, 30.85], [1.36, 10.75, 53.54], [3.28, 10.75, 52.42], [1.36, 12.73, 52.13], [1.36, 0.62, 52.14], [3.28, 14.81, 51.69], [1.36, 14.83, 50.84], [3.27, 10.76, 50.09], [1.35, 10.75, 48.95], [3.27, 12.76, 48.67], [3.27, 0.6, 48.69], [1.35, 14.82, 48.54], [3.27, 14.83, 47.37], [1.35, 10.76, 46.69], [3.27, 10.76, 45.54], [1.35, 12.79, 45.32], [1.35, 0.57, 45.33], [3.27, 14.83, 45.12], [1.35, 14.83, 43.96], [3.27, 10.76, 43.28], [1.35, 10.76, 42.13], [3.27, 12.79, 41.91], [3.27, 0.57, 41.92], [1.35, 14.83, 41.7], [3.27, 14.83, 40.55], [1.35, 10.76, 39.87], [3.27, 10.76, 38.71], [1.35, 12.79, 38.49], [1.35, 0.57, 38.51], [3.27, 14.83, 38.29], [1.35, 14.83, 37.14], [3.27, 10.76, 36.46], [1.29, 10.38, 35.34], [3.19, 12.6, 34.83], [3.22, 0.54, 35.03], [1.26, 14.76, 34.86], [3.18, 14.76, 33.69], [2.12, 9.99, 33.28], [0.23, 8.82, 33.43], [1.99, 11.1, 30.95], [1.39, 0.49, 30.87], [3.01, 14.82, 31.43], [0.05, 12.69, 31.05]], "relaxed_positions_A": [[0.01, 1.35, 8.16], [1.93, 0.02, 8.16], [1.93, 4.08, 10.05], [0.01, 2.72, 10.06], [0.0, 1.36, 11.97], [1.92, 0.0, 11.97], [1.92, 4.07, 13.88], [0.0, 2.72, 13.88], [0.0, 1.36, 15.8], [1.92, 0.0, 15.8], [1.92, 4.07, 17.72], [0.0, 2.72, 17.72], [0.0, 1.36, 19.64], [1.92, 0.0, 19.64], [1.92, 4.07, 21.56], [0.0, 2.72, 21.56], [0.0, 1.36, 23.48], [1.92, 0.0, 23.48], [1.91, 4.06, 25.39], [-0.0, 2.7, 25.43], [0.01, 1.39, 27.4], [1.93, 0.03, 27.33], [1.88, 3.88, 29.23], [3.81, 2.53, 29.5], [0.01, 2.22, 6.94], [1.93, 15.44, 6.94], [0.01, 6.79, 8.16], [1.93, 5.45, 8.16], [1.93, 9.51, 10.05], [0.01, 8.15, 10.06], [0.0, 6.79, 11.97], [1.92, 5.44, 11.97], [1.92, 9.5, 13.88], [0.0, 8.15, 13.88], [0.0, 6.79, 15.8], [1.92, 5.43, 15.8], [1.92, 9.5, 17.72], [0.0, 8.15, 17.72], [0.0, 6.79, 19.64], [1.92, 5.43, 19.64], [1.92, 9.5, 21.56], [0.0, 8.15, 21.56], [0.0, 6.79, 23.48], [1.92, 5.43, 23.48], [1.91, 9.48, 25.4], [3.83, 8.11, 25.45], [3.82, 6.71, 27.37], [1.9, 5.34, 27.35], [1.9, 9.49, 29.04], [3.82, 8.19, 29.21], [0.01, 7.65, 6.94], [1.93, 4.58, 6.94], [0.01, 12.22, 8.16], [1.93, 10.88, 8.16], [1.93, 14.94, 10.05], [0.01, 13.59, 10.06], [0.0, 12.22, 11.97], [1.92, 10.87, 11.97], [1.92, 14.94, 13.88], [0.0, 13.58, 13.88], [0.0, 12.22, 15.8], [1.92, 10.86, 15.8], [1.92, 14.94, 17.72], [0.0, 13.58, 17.72], [0.0, 12.22, 19.64], [1.92, 10.86, 19.64], [1.92, 14.94, 21.56], [0.0, 13.58, 21.56], [0.0, 12.22, 23.48], [1.92, 10.86, 23.48], [1.92, 14.97, 25.41], [3.84, 13.62, 25.37], [3.83, 12.27, 27.27], [1.92, 10.94, 27.25], [1.95, 15.0, 29.26], [0.04, 13.66, 29.17], [0.01, 13.09, 6.94], [1.93, 10.01, 6.94], [1.37, 2.58, 53.57], [3.29, 2.57, 52.44], [1.37, 4.56, 52.16], [1.37, 8.74, 52.16], [3.29, 6.63, 51.71], [1.37, 6.65, 50.86], [3.29, 2.58, 50.12], [1.37, 2.58, 48.98], [3.29, 4.58, 48.7], [3.29, 8.72, 48.72], [1.36, 6.65, 48.57], [3.28, 6.66, 47.4], [1.36, 2.58, 46.72], [3.29, 2.58, 45.57], [1.36, 4.61, 45.35], [1.37, 8.69, 45.36], [3.29, 6.65, 45.14], [1.36, 6.66, 43.99], [3.28, 2.58, 43.31], [1.37, 2.58, 42.15], [3.28, 4.61, 41.93], [3.29, 8.69, 41.95], [1.37, 6.65, 41.73], [3.28, 6.66, 40.58], [1.36, 2.58, 39.9], [3.29, 2.58, 38.74], [1.36, 4.61, 38.52], [1.37, 8.69, 38.53], [3.29, 6.65, 38.32], [1.36, 6.66, 37.17], [3.28, 2.58, 36.48], [1.33, 2.52, 35.26], [3.2, 4.64, 35.21], [3.26, 8.32, 35.97], [1.39, 6.65, 34.84], [3.35, 6.61, 33.67], [1.55, 1.97, 33.07], [3.44, 2.06, 31.82], [1.1, 4.39, 33.06], [1.86, 8.27, 31.35], [3.81, 6.48, 30.77], [1.9, 5.31, 30.87], [1.37, 10.72, 53.57], [3.29, 10.72, 52.44], [1.37, 12.71, 52.16], [1.37, 0.59, 52.16], [3.29, 14.78, 51.71], [1.37, 14.8, 50.86], [3.29, 10.73, 50.12], [1.37, 10.72, 48.98], [3.29, 12.73, 48.7], [3.29, 0.57, 48.72], [1.36, 14.8, 48.57], [3.28, 14.8, 47.4], [1.36, 10.73, 46.72], [3.29, 10.73, 45.57], [1.36, 12.76, 45.35], [1.37, 0.55, 45.36], [3.29, 14.8, 45.14], [1.36, 14.8, 43.99], [3.28, 10.73, 43.31], [1.37, 10.73, 42.15], [3.28, 12.76, 41.93], [3.29, 0.55, 41.95], [1.37, 14.8, 41.73], [3.28, 14.8, 40.58], [1.36, 10.73, 39.9], [3.29, 10.73, 38.74], [1.36, 12.76, 38.52], [1.37, 0.55, 38.53], [3.29, 14.8, 38.32], [1.36, 14.8, 37.17], [3.28, 10.73, 36.48], [1.3, 10.4, 35.34], [3.2, 12.54, 34.8], [3.22, 0.53, 35.02], [1.25, 14.73, 34.9], [3.18, 14.73, 33.72], [2.12, 9.97, 33.3], [0.24, 8.8, 33.47], [1.93, 11.05, 30.95], [1.4, 0.46, 30.89], [3.02, 14.79, 31.46], [0.01, 12.63, 31.05]], "largest_force_eV_per_A": 0.014}, "notes_on_the_results": {"warnings": ["Alone, the slab of Si has states deep in its gap, as a face that isn't fully reconstructed does. Its bare levels, the dipole and the work may therefore be far from a real surface's, and so may the line-up where the crystals hardly bond.", "The joined cell has next to no gap in r²SCAN, so the offsets depend on how the states there are filled.", "The joined cell has rearranged, moving an atom of S in AgCuS by 2.7 Å, and another search could end elsewhere.", "The crystals have begun to react or mix, and the values include that. These atoms have lost at least half of their shortest bonds to their own crystal, and are bonded to the other: 1 Ag of AgCuS (from Cu to Si).", "Alone, the slab of AgCuS has rearranged, moving an atom of Cu by 2.3 Å, much as in the joined cell. Its bare levels are that slab's, and the work is measured against it."]}, "run_times": ["structure search with the learned potential PET-MAD and D3 (162 atoms): 329 s on 16 vCPUs (AMD EPYC).", "r²SCAN+rVV10 potentials and edges of a bulk crystal in our DFT code, 2 runs (2 to 6 atoms): 5 to 9 s each on 16 vCPUs (AMD EPYC, Intel Xeon).", "HSE06 band edges of a bulk crystal in our DFT code, 2 runs (2 to 6 atoms): 6 to 13 s each on 16 vCPUs (AMD EPYC, Intel Xeon).", "r²SCAN+rVV10 relaxation of a slab in our DFT code, 3 runs (78 to 162 atoms): 93 to 1,649 s each on 16 vCPUs (AMD EPYC, Intel Xeon).", "r²SCAN+rVV10 single point of a slab in our DFT code, 3 runs (78 to 162 atoms): 28 to 800 s each on 16 vCPUs (AMD EPYC, Intel Xeon)."]}